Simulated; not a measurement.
{"material": "amorphous Y₃₉Si₃₇Sr₂₄ oxide", "family": "silicate, aluminate and oxynitride glasses", "design": {"Al": 0, "Mg": 0, "Sr": 24, "La": 0, "Y": 39, "Sc": 0, "Ta": 0, "Ti": 0, "nitrogen": 0}, "nominal_atomic_percent": {"Y": 15.21, "Si": 14.43, "Sr": 9.36, "O": 61.01}, "method": "One small cell of this glass, which a learned potential quenched from the melt. r²SCAN in the DFT code relaxed the atoms without spin, in a cell whose volume the potential had set, and HSE06 was run on the result. A gap lies between a cell's highest filled and lowest empty levels at Γ, so tail and defect states count. The formation energy is from the elements' crystals and O₂ and N₂ molecules, with no correction. The quench is many orders of magnitude faster than any real melt's, and the glass has no hydrogen or pores, so a deposited film may be denser or lighter. This composition may crystallise or unmix when it is really melted.", "check_against_measurements": "None of these values has been checked against measurements.", "atoms_in_the_cell": {"O": 50, "Si": 12, "Sr": 8, "Y": 12}, "shows_crystalline_order": false, "formation_energy_ev_per_atom": -3.375, "r2scan_gap_ev": 4.21, "hse06_gap_ev": 5.169, "relaxation": {"converged": true, "steps": 10, "energy_change_ev": -0.134, "largest_force_left_ev_per_angstrom": 0.045}, "structure_from_the_learned_potential": {"cubic_cell_side_angstrom": 10.572, "positions_angstrom": {"O": [[4.604, 7.361, 5.663], [5.931, 5.603, 7.391], [2.578, 7.714, 3.918], [8.879, 1.655, 7.282], [0.782, 8.674, 7.114], [5.717, 2.699, 3.588], [5.704, 7.16, 2.721], [1.149, 5.441, 1.684], [2.201, 6.134, 6.009], [4.868, 2.172, 7.83], [9.222, 0.216, 5.273], [2.116, 3.569, 7.371], [6.342, 8.227, 7.534], [9.681, 0.363, 0.679], [6.772, 10.555, 9.097], [0.58, 3.154, 9.367], [3.776, 0.13, 9.749], [5.913, 7.573, 0.104], [10.471, 4.716, 4.243], [8.167, 5.473, 10.419], [5.662, 0.435, 1.214], [3.084, 2.923, 3.046], [5.863, 0.453, 6.063], [8.466, 5.174, 5.954], [2.263, 5.204, 9.435], [8.151, 8.523, 5.449], [4.25, 5.715, 1.198], [8.914, 3.182, 0.77], [3.829, 5.222, 4.266], [10.42, 8.781, 4.035], [9.766, 7.395, 1.64], [1.026, 8.392, 9.669], [7.97, 4.679, 3.312], [6.282, 3.741, 0.835], [7.965, 9.811, 3.142], [3.713, 2.845, 10.25], [3.675, 8.39, 1.217], [4.112, 7.306, 8.28], [3.927, 2.291, 5.413], [0.618, 2.022, 5.715], [1.557, 1.567, 0.788], [0.211, 5.527, 7.916], [9.159, 8.961, 8.581], [1.39, 9.967, 2.022], [8.689, 2.761, 4.938], [0.504, 0.312, 8.675], [3.953, 0.454, 3.578], [10.463, 1.407, 2.97], [7.435, 3.12, 9.187], [3.202, 0.304, 6.925]], "Si": [[0.42, 0.698, 1.643], [5.282, 7.055, 7.137], [9.633, 1.704, 5.826], [8.974, 9.409, 4.338], [4.251, 2.048, 3.789], [1.214, 4.357, 8.481], [0.207, 9.282, 8.558], [7.676, 3.947, 0.019], [3.297, 6.63, 4.881], [8.916, 4.392, 4.627], [4.498, 1.191, 6.577], [4.855, 7.247, 1.328]], "Sr": [[8.335, 6.462, 8.175], [1.625, 10.307, 4.879], [10.397, 6.924, 5.537], [7.935, 1.683, 2.608], [5.714, 9.201, 4.093], [8.164, 8.933, 0.774], [4.714, 4.968, 9.496], [6.824, 3.332, 6.746]], "Y": [[9.595, 5.32, 1.744], [5.135, 9.096, 9.354], [9.505, 1.743, 9.501], [1.986, 3.808, 5.164], [1.949, 7.062, 8.196], [5.604, 4.838, 2.842], [5.622, 1.705, 10.02], [1.314, 7.75, 1.951], [3.449, 0.096, 1.362], [2.424, 1.562, 8.753], [2.283, 3.736, 1.038], [7.684, 10.023, 7.166]]}}, "structure_relaxed_by_dft": {"cubic_cell_side_angstrom": 10.572, "positions_angstrom": {"O": [[4.602, 7.372, 5.659], [5.929, 5.622, 7.402], [2.621, 7.66, 3.81], [8.882, 1.687, 7.326], [0.689, 8.604, 7.195], [5.67, 2.698, 3.493], [5.732, 7.212, 2.699], [1.139, 5.399, 1.63], [2.21, 6.145, 5.96], [4.842, 2.163, 7.837], [9.171, 0.247, 5.341], [2.137, 3.584, 7.386], [6.335, 8.241, 7.544], [9.665, 0.339, 0.71], [6.75, 0.007, 9.091], [0.625, 3.158, 9.412], [3.785, 0.151, 9.733], [6.012, 7.581, 0.091], [10.449, 4.723, 4.242], [8.215, 5.46, 10.428], [5.658, 0.393, 1.177], [3.007, 2.93, 3.064], [5.872, 0.491, 6.048], [8.476, 5.196, 5.99], [2.246, 5.22, 9.454], [8.082, 8.564, 5.462], [4.301, 5.75, 1.173], [8.92, 3.151, 0.787], [3.884, 5.219, 4.264], [10.365, 8.844, 4.1], [9.827, 7.393, 1.663], [1.015, 8.343, 9.742], [7.952, 4.714, 3.351], [6.306, 3.758, 0.819], [7.939, 9.855, 3.166], [3.693, 2.833, 10.269], [3.746, 8.391, 1.066], [4.104, 7.314, 8.274], [3.937, 2.327, 5.401], [0.587, 2.061, 5.727], [1.528, 1.492, 0.807], [0.224, 5.505, 7.899], [9.131, 8.983, 8.699], [1.377, 9.87, 1.997], [8.662, 2.785, 4.969], [0.524, 0.274, 8.721], [3.935, 0.482, 3.539], [10.507, 1.287, 3.026], [7.466, 3.113, 9.197], [3.201, 0.311, 6.866]], "Si": [[0.415, 0.606, 1.669], [5.279, 7.073, 7.138], [9.61, 1.735, 5.86], [8.924, 9.453, 4.381], [4.212, 2.072, 3.774], [1.223, 4.359, 8.493], [0.181, 9.249, 8.636], [7.708, 3.939, 0.017], [3.317, 6.631, 4.832], [8.901, 4.414, 4.657], [4.497, 1.208, 6.558], [4.93, 7.266, 1.288]], "Sr": [[8.356, 6.464, 8.192], [1.552, 10.409, 4.71], [10.441, 6.956, 5.474], [7.94, 1.694, 2.632], [5.709, 9.217, 4.129], [8.185, 8.908, 0.834], [4.669, 4.953, 9.485], [6.816, 3.338, 6.782]], "Y": [[9.606, 5.339, 1.782], [5.148, 9.106, 9.38], [9.542, 1.725, 9.543], [1.993, 3.836, 5.185], [1.938, 7.061, 8.181], [5.617, 4.853, 2.808], [5.62, 1.7, 10.048], [1.408, 7.652, 1.703], [3.444, 0.06, 1.329], [2.456, 1.532, 8.709], [2.199, 3.634, 1.015], [7.687, 10.054, 7.195]]}}, "run_times": ["a learned potential's quench at 7 K/ps in LAMMPS, 4 melts to a run, 4 runs (398 to 402 atoms): 2,899 to 3,041 s each on 4 vCPUs (AMD EPYC).", "a learned potential's quench of 6 small cells in LAMMPS (80 atoms): 173 s on 4 vCPUs (AMD EPYC).", "r²SCAN relaxation, 6 runs (77 to 82 atoms): 38 to 109 s each on 16 vCPUs (Intel Xeon).", "r²SCAN single point, 6 runs (77 to 82 atoms): 8 to 16 s each on 16 vCPUs (Intel Xeon).", "HSE06 single point, 6 runs (77 to 82 atoms): 21 to 38 s each on 16 vCPUs (Intel Xeon)."]}